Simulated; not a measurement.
{"material": "R-3 MgPdF₆(01-12) on Pbca HfO₂(010)", "family": "junctions of semiconductors and insulators", "design": {"substrate": "HfO2 Pbca", "film": "MgPdF6", "fit": 1}, "method": "One abrupt interface between two stoichiometric slabs in vacuum, at 0 K, with the film strained to the substrate. Indices are on the axes of each space group's standard setting. Each crystal was relaxed beforehand in r²SCAN+rVV10 in VASP. The learned potential PET-MAD ranked its faces and endings, and with D3 chose the arrangement, and but for magnetic metals and some other magnets set the film's thinning and inner displacements and each slab's far face, which DFT holds as they are. r²SCAN+rVV10 in our DFT code (PAW, 480 eV, dipole correction) relaxed up to 6 Å on each side of the interface, and the same atoms of each slab alone, for up to three pairs of endings. The values are those of the pair with the highest work of separation less the cost of its two cuts, which is the potential's less what the bare slabs gain in DFT. Band edges are those of the unstrained bulk crystals in HSE06, plus any spin–orbit shift from r²SCAN in VASP, lined up by the atoms' potentials in each slab's middle, and followed to the interface along any field there.", "check_against_measurements": {"summary": "The valence offsets were compared with published measurements on 103 pairs, whatever face was measured, and the conduction offsets on 40, many of them derived from measured gaps. They were 0.91 and 0.93 eV off (root mean square). Half of the valence offsets were within 0.38 eV, but 19 missed by over 1 eV, and the worst by 3.9 eV. Sorted afterwards, those with a face that is said to be made neutral by a partly filled plane, or with a warning of a field, did no better than predicting no change, and those with a gap of over 6 eV were about 1.2 eV off. The work and the dipole are unchecked. About a fifth of the library was added after this comparison: most of its magnets, ordered alloys and semimetals, every crystal of over 24 atoms, and those with Pr, Nd or a noble gas.", "properties": {"valence offset": {"bar": "missed, with a mean error in a change of 0.92 eV, against a bar of 0.35 and 1.76 for predicting no change", "least_change_taken_as_resolved": "0.95 eV"}, "conduction offset": {"bar": "missed, with a mean error in a change of 0.70 eV, against a bar of 0.35 and 1.42 for predicting no change", "least_change_taken_as_resolved": "0.95 eV"}}}, "known_limit": "Our DFT code often warns that a k-mesh, which is shifted off Γ, lacks the crystal's symmetry. For 107 bulk crystals with that warning, the HSE06 gaps were within 0.1 eV of VASP's. Its effect on the slabs is untested.", "warnings": ["Nothing tests how far the two crystals would react in time, or whether this interface could be grown. Other faces, endings or oxygen contents can give very different values."], "caution": "Some of these results are doubtful; see the notes after them.", "substrate": {"formula": "HfO2", "space_group": "Pbca", "lattice_lengths_A": [5.037, 9.968, 5.214], "face": "(010)", "cells_in_the_ending": 1, "outer_planes_before_relaxing": "O₂, Hf₂ at 0.9 Å, O₂ at 1.8 Å, O₂ at 2.3 Å", "on_the_relaxed_bare_face": "each element's outermost atom lies at a depth of 0.0 Å for O and 1.0 Å for Hf", "hse06_gap_eV": 6.01, "r2scan_rvv10_gap_without_spin_orbit_coupling_eV": 4.88, "spin_orbit_coupling_included": true, "bare_ionisation_energy_eV": 8.65, "bare_electron_affinity_eV": 2.64}, "film": {"formula": "MgPdF6", "space_group": "R-3", "lattice_lengths_A": [4.859, 4.859, 13.521], "face": "(01-12)", "cells_in_the_ending": 1, "outer_planes_before_relaxing": "F, F₂ at 1.2 Å, MgPd at 1.8 Å, F₂ at 2.3 Å (the cut goes through a plane of F₂, and leaves it partly filled, with F)", "on_the_relaxed_bare_face": "each element's outermost atom lies at a depth of 0.0 Å for F, 1.7 Å for Pd and 1.9 Å for Mg", "note": "The lattice lengths are the unstrained crystal's, and the bare levels the strained film's.", "hse06_gap_eV": 4.24, "r2scan_rvv10_gap_without_spin_orbit_coupling_eV": 2.47, "spin_orbit_coupling_included": true, "bare_ionisation_energy_eV": 10.98, "bare_electron_affinity_eV": 6.74}, "fit": "1 cell of MgPdF₆(01-12) on 1 of HfO₂(010), with [2-1-10] along [100], in 26.3 Å² and 96 atoms; the film is strained by +3.7% and −1.8% in the plane and +0.2% along its normal", "values": {"valence_offset_eV": -1.63, "conduction_offset_eV": -3.4, "work_of_separation_J_per_m2": 1.43, "shortest_distance_across_A": 2.01, "interface_dipole_eV": 0.7, "alignment": "staggered (type II), with the lower conduction edge in MgPdF₆ and the higher valence edge in HfO₂"}, "standard_errors": {}, "definitions": {"valence_offset_eV": "The film's valence edge less the substrate's.", "conduction_offset_eV": "The film's conduction edge less the substrate's.", "work_of_separation_J_per_m2": "The energy to part the interface into two relaxed slabs, with the film still strained.", "shortest_distance_across_A": "The shortest distance between an atom of the substrate and one of the film.", "interface_dipole_eV": "How far joining raises the film's levels against the substrate's, from where a common vacuum level puts them."}, "search": ["the learned potential PET-MAD, with D3's dispersion, relaxed 32 placings, and has a work of separation of 1.60 J/m² for this one", "HfO₂ ends, before relaxing and in one cell of its face, in O₂, Hf₂ at 0.9 Å, O₂ at 1.8 Å, O₂ at 2.3 Å", "MgPdF₆ ends, before relaxing and in one cell of its face, in F, F₂ at 1.2 Å, MgPd at 1.8 Å, F₂ at 2.3 Å (the cut goes through a plane of F₂, and leaves it partly filled, with F)"], "other_endings": [], "bonding": "shortest distance across 2.01 Å (Mg–O, the film's atom first); contacts within 1.17 times their covalent radii and 0.7 Å of both atoms' shortest: Mg–O 3.8 per nm² at 2.01 Å, F–Hf 3.8 per nm² at 2.14 Å", "structure": {"cell_A": [[5.037, 0.0, 0.0], [0.0, 5.214, 0.0], [0.0, 0.0, 56.0]], "symbols": "O O Hf Hf O O O O Hf Hf O O O O Hf Hf O O O O Hf Hf O O O O Hf Hf O O O O Hf Hf O O O O Hf Hf O O O O Hf Hf O O F F F Mg Pd F F F F F F Mg Pd F F F F F F Mg Pd F F F F F F Mg Pd F F F F F F Mg Pd F F F F F F Mg Pd F F F", "substrate_atoms": 48, "positions_from_the_learned_potential_A": [[4.57, 4.41, 7.39], [2.06, 3.42, 7.38], [3.69, 2.94, 8.39], [1.17, 4.88, 8.39], [2.49, 1.2, 9.2], [5.0, 1.41, 9.2], [2.56, 3.92, 9.81], [0.04, 3.9, 9.81], [1.27, 2.38, 10.65], [3.79, 0.23, 10.65], [0.63, 0.66, 11.59], [3.15, 1.95, 11.59], [3.17, 4.57, 12.41], [0.65, 3.25, 12.41], [3.81, 2.79, 13.35], [1.29, 5.03, 13.35], [5.02, 1.24, 14.26], [2.51, 1.36, 14.26], [0.01, 3.97, 14.73], [2.53, 3.85, 14.73], [1.23, 2.42, 15.64], [3.75, 0.18, 15.64], [1.86, 0.64, 16.58], [4.37, 1.96, 16.58], [4.37, 4.57, 17.4], [1.86, 3.25, 17.4], [3.75, 2.79, 18.33], [1.23, 5.03, 18.33], [2.53, 1.24, 19.25], [0.01, 1.36, 19.25], [2.51, 3.97, 19.71], [5.02, 3.85, 19.71], [1.29, 2.42, 20.63], [3.81, 0.18, 20.63], [0.65, 0.65, 21.57], [3.18, 1.97, 21.54], [3.15, 4.56, 22.35], [0.64, 3.27, 22.36], [3.8, 2.83, 23.32], [1.28, 5.0, 23.35], [0.01, 1.3, 24.23], [2.56, 1.32, 24.15], [4.99, 4.0, 24.72], [2.5, 3.82, 24.72], [1.21, 2.33, 25.62], [3.72, 0.29, 25.63], [2.11, 0.9, 26.54], [4.69, 1.62, 26.74], [0.3, 4.37, 48.62], [3.1, 3.57, 47.39], [3.74, 0.96, 47.39], [2.23, 1.99, 46.67], [4.67, 4.57, 46.89], [0.54, 2.94, 46.39], [1.21, 0.35, 46.42], [3.99, 4.76, 45.05], [2.95, 2.14, 44.9], [0.62, 1.4, 43.73], [1.32, 3.98, 43.71], [4.69, 4.95, 43.21], [2.19, 2.35, 43.16], [3.06, 0.74, 42.65], [3.78, 3.28, 42.64], [1.46, 2.56, 41.41], [0.38, 5.17, 41.35], [3.11, 4.46, 40.12], [3.83, 1.79, 40.1], [2.18, 2.77, 39.59], [4.7, 0.17, 39.59], [0.54, 3.77, 39.07], [1.26, 1.09, 39.06], [3.98, 0.38, 37.83], [2.9, 2.99, 37.77], [0.59, 2.27, 36.54], [1.31, 4.82, 36.52], [4.7, 0.59, 36.01], [2.18, 3.2, 36.01], [3.06, 1.58, 35.49], [3.78, 4.12, 35.48], [1.46, 3.41, 34.25], [0.38, 0.8, 34.19], [3.11, 0.09, 32.96], [3.83, 2.64, 32.94], [2.17, 3.62, 32.46], [4.7, 1.01, 32.42], [0.53, 4.6, 31.9], [1.25, 1.96, 31.88], [3.98, 1.21, 30.64], [2.88, 3.96, 30.6], [0.51, 3.05, 29.49], [1.2, 0.4, 29.25], [4.61, 1.38, 28.77], [2.07, 3.95, 28.89], [2.89, 2.3, 28.56], [3.71, 4.78, 28.11], [1.23, 3.8, 27.14]], "relaxed_positions_A": [[4.57, 4.41, 7.39], [2.06, 3.42, 7.38], [3.69, 2.94, 8.39], [1.17, 4.88, 8.39], [2.49, 1.2, 9.2], [5.0, 1.41, 9.2], [2.56, 3.92, 9.81], [0.04, 3.9, 9.81], [1.27, 2.38, 10.65], [3.79, 0.23, 10.65], [0.63, 0.66, 11.59], [3.15, 1.95, 11.59], [3.17, 4.57, 12.41], [0.65, 3.25, 12.41], [3.81, 2.79, 13.35], [1.29, 5.03, 13.35], [5.02, 1.24, 14.26], [2.51, 1.36, 14.26], [0.01, 3.97, 14.73], [2.53, 3.85, 14.73], [1.23, 2.42, 15.64], [3.75, 0.18, 15.64], [1.86, 0.64, 16.58], [4.37, 1.96, 16.58], [4.37, 4.57, 17.4], [1.86, 3.25, 17.4], [3.75, 2.79, 18.33], [1.23, 5.03, 18.33], [2.53, 1.24, 19.25], [0.01, 1.36, 19.25], [2.51, 3.97, 19.71], [5.02, 3.85, 19.71], [1.29, 2.42, 20.63], [3.81, 0.18, 20.63], [0.65, 0.65, 21.58], [3.19, 1.97, 21.55], [3.16, 4.56, 22.37], [0.65, 3.26, 22.38], [3.8, 2.83, 23.31], [1.28, 5.0, 23.34], [0.02, 1.31, 24.23], [2.56, 1.33, 24.15], [5.02, 4.0, 24.74], [2.52, 3.82, 24.74], [1.23, 2.32, 25.63], [3.73, 0.29, 25.58], [2.15, 0.9, 26.56], [4.71, 1.59, 26.76], [0.28, 4.36, 48.65], [3.09, 3.56, 47.42], [3.73, 0.95, 47.43], [2.22, 1.98, 46.71], [4.66, 4.55, 46.92], [0.53, 2.93, 46.43], [1.2, 0.33, 46.46], [3.98, 4.75, 45.09], [2.94, 2.13, 44.94], [0.61, 1.39, 43.77], [1.31, 3.96, 43.74], [4.68, 4.94, 43.25], [2.18, 2.34, 43.2], [3.05, 0.72, 42.69], [3.77, 3.26, 42.68], [1.45, 2.55, 41.45], [0.37, 5.16, 41.39], [3.09, 4.44, 40.16], [3.82, 1.78, 40.14], [2.17, 2.76, 39.63], [4.69, 0.16, 39.63], [0.53, 3.75, 39.11], [1.25, 1.08, 39.1], [3.96, 0.37, 37.87], [2.89, 2.98, 37.81], [0.58, 2.26, 36.58], [1.3, 4.81, 36.56], [4.69, 0.58, 36.05], [2.17, 3.19, 36.05], [3.05, 1.57, 35.53], [3.77, 4.11, 35.52], [1.45, 3.4, 34.29], [0.37, 0.79, 34.23], [3.09, 0.07, 33.0], [3.82, 2.62, 32.98], [2.16, 3.61, 32.49], [4.69, 1.0, 32.46], [0.51, 4.58, 31.95], [1.24, 1.94, 31.94], [3.98, 1.2, 30.69], [2.85, 3.93, 30.66], [0.5, 3.0, 29.53], [1.18, 0.36, 29.29], [4.61, 1.35, 28.76], [2.06, 3.92, 28.94], [2.89, 2.26, 28.61], [3.68, 4.76, 28.23], [1.26, 3.79, 27.18]], "largest_force_eV_per_A": 0.075}, "notes_on_the_results": {"warnings": ["MgPdF₆'s bare levels, and so the dipole, are those of its partly filled plane, and may be far from a real surface's. So may the line-up, where the crystals hardly bond."]}, "run_times": ["structure search with the learned potential PET-MAD and D3 (96 atoms): 198 s on 16 vCPUs (Intel Xeon).", "r²SCAN+rVV10 potentials and edges of a bulk crystal in our DFT code, 2 runs (8 to 24 atoms): 12 to 14 s each on 16 vCPUs (Intel Xeon).", "HSE06 band edges of a bulk crystal in our DFT code (24 atoms): 25 s on 60 vCPUs (AMD EPYC).", "HSE06 band edges of a bulk crystal in our DFT code (8 atoms): 21 s on 16 vCPUs (Intel Xeon).", "r²SCAN+rVV10 relaxation of a slab in our DFT code, 3 runs (48 to 96 atoms): 52 to 920 s each on 16 vCPUs (AMD EPYC, Intel Xeon).", "r²SCAN+rVV10 single point of a slab in our DFT code, 3 runs (48 to 96 atoms): 24 to 185 s each on 16 vCPUs (AMD EPYC, Intel Xeon)."]}